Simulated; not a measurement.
{"formula": "Ca3La3Ni4", "space_group": "Amm2", "property": "plasma frequency and Fermi velocity", "method": {"name": "r²SCAN", "program": "The DFT code and BoltzTraP2 26.3.1", "known_error": "In our tests on 28 metals, its plasma frequencies missed the measured ones by 13% in the median and were mostly too high, most of all in the magnets Fe and FeSn, at 1.7 and 2.6 times the measured."}, "notes": ["BoltzTraP2 interpolated the bands from 354 irreducible k-points. The sums over the Fermi surface are at 300 K, without spin–orbit coupling. The plasma frequency is Drude's, unscreened. All electrons are taken to have one mean free path λ, which isn't calculated. Correlations that make electrons heavier are left out."], "values": {"plasma_frequency_eV": 2.07, "rms_fermi_velocity_1e5_m_per_s": 2.39, "resistivity_times_mean_free_path_1e-16_ohm_m2": 29.8, "lowest_plasma_frequency_eV": 1.85, "highest_plasma_frequency_eV": 2.23, "resistivity_times_mean_free_path_along_best_axis_1e-16_ohm_m2": 25.8, "resistivity_times_mean_free_path_along_worst_axis_1e-16_ohm_m2": 34.7}, "structure": {"cell": {"a": 4.097, "b": 10.763, "c": 11.307}, "sites": [["Ca", "2a", 0, 0, 0], ["Ca", "4e", 0.5, 0.2454, 0.0831], ["La", "2a", 0, 0, 0.6774], ["La", "4d", 0, 0.1655, 0.3338], ["Ni", "2b", 0.5, 0, 0.2306], ["Ni", "2b", 0.5, 0, 0.4475], ["Ni", "4e", 0.5, 0.1137, 0.8263]], "relaxed_in": "r²SCAN", "starting_structure": "a guess, made by putting other elements into a known structure and scaling its cell"}, "ground_state": {"method": "r²SCAN", "program": "dft", "energy_above_hull_meV_per_atom": 79, "magnetic_order": "none"}, "notes_on_the_results": {"notes": ["The plasma frequency is 2.23 eV along a, 2.09 along b and 1.85 along c, with a root mean square of 2.07. On their own k-mesh, these sums have 0.71 states per eV and atom at the Fermi level.", "The resistivity times λ is 25.8 × 10⁻¹⁶ Ω m² along a, 30.2 along b and 34.7 along c, with a harmonic mean of 29.8."]}, "run_times": {"this_property": ["r²SCAN single point with band energies, 5 runs (10 atoms, 180 k-points): from 12 s (bands at 60 k-points) to 38 s (bands at 354 k-points) on 16 vCPUs (AMD EPYC), summing to 2.2 min.", "BoltzTraP2, band interpolation and Boltzmann transport, 3 runs (10 atoms, 7 bands): from 4 s (60 irreducible k-points) to 5 s (354 irreducible k-points) on 4 vCPUs (AMD EPYC), summing to 14 s.", "Together these used 36 vCPU-minutes."]}}